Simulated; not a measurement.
{"material": "Pnnm CuSe₂(010) on C2/m BiS₂(110)", "family": "metals on semiconductors and insulators", "design": {"substrate": "BiS2", "film": "CuSe2", "fit": 1}, "method": "One abrupt interface between two stoichiometric slabs in vacuum, at 0 K, with the film strained to the substrate. Indices are on the axes of each space group's standard setting. Each crystal was relaxed beforehand in r²SCAN+rVV10 in VASP. The learned potential PET-MAD ranked its faces and endings, and with D3 chose the arrangement, and but for magnetic metals and some other magnets set the film's thinning and inner displacements and each slab's far face, which DFT holds as they are. r²SCAN+rVV10 in our DFT code (PAW, 480 eV, dipole correction) relaxed up to 6 Å on each side of the interface, and the same atoms of each slab alone, for up to three pairs of endings. The values are those of the pair with the highest work of separation less the cost of its two cuts, which is the potential's less what the bare slabs gain in DFT. Band edges are those of the unstrained bulk crystals in HSE06, plus any spin–orbit shift, lined up by the atoms' potentials in each slab's middle, and followed to the interface along any field there. The spin–orbit shifts of BiS₂ are HSE06's own, on that build. They're how far the whole zone's edges move, against the mean potential, when the coupling is turned on.", "check_against_measurements": {"summary": "The barriers were compared with published measurements on 249 pairs, whatever face was measured and with a pair's two barriers related by its measured gap, and were 0.45 eV off for electrons and 0.53 for holes (root mean square), with the largest misses on wide gaps. Their differences between two substrates under one metal beat predicting none, though for electrons only narrowly without the gaps of over 5 eV, but those between two metals on one substrate didn't: they were 0.44 eV off against 0.38, though 70% of those measured at 0.2 eV or more had the right sign. The works were compared with those of 62 pairs, mostly from liquid drops on ceramics or glass and then raised by 28% (the median by which the solid metals' calculated surface energies exceed their liquids' measured surface tensions), and were 0.76 J/m² too high on average, most of all on nitrides, SiC and diamond, and their differences were worse than predicting none (1.04 against 0.54 J/m²). The dipole is unchecked. Where two metals' barriers were calculated to differ by 0.65 eV or more, the measured difference was typically a third of that, so a ranking of metals is the calculation's, and may not hold in real contacts. The 25 electron barriers that were calculated at 0.6 eV or less, with 1.5 eV or more for holes, were 0.5 eV too low on average. About a fifth of the library was added after this comparison: most of its magnets, ordered alloys and semimetals, every crystal of over 24 atoms, and those with Pr, Nd or a noble gas. Eleven electron barriers with those metals, seven of them Cr's, were then 0.77 eV off, or 0.43 without Cr on BN, which was 2.2 eV too low. Three more were stopped unfinished.", "properties": {"electron barrier": {"bar": "missed, with an error in a change of substrate of 0.63 eV, against a bar of 0.40 and 1.31 for predicting no change", "least_change_taken_as_resolved": "0.65 eV"}, "hole barrier": {"bar": "missed, with an error in a change of substrate of 0.80 eV, against a bar of 0.40 and 1.71 for predicting no change", "least_change_taken_as_resolved": "0.8 eV"}}, "failed": {"a barrier's change between two metals on one substrate": "an error of 0.44 eV, against a bar of 0.40 and 0.38 for predicting no change", "work of separation": "an error in a change of 1.04 J/m², against a bar of 0.45 and 0.54 for predicting no change"}}, "known_limit": "Against measurements of liquid metals on crystals with a gap, this method's works of separation did worse than predicting no change. They are those of ideal, clean faces, and can be many times the measured ones, above all on diamond, SiC and nitrides. Our DFT code often warns that a k-mesh, which is shifted off Γ, lacks the crystal's symmetry. For 107 bulk crystals with that warning, the HSE06 gaps were within 0.1 eV of VASP's. Its effect on the slabs is untested.", "warnings": ["Nothing tests how far the two crystals would react in time, or whether this interface could be grown. Other faces, endings or oxygen contents can give very different values."], "caution": "Some of these results are doubtful; see the notes after them.", "substrate": {"formula": "BiS2", "space_group": "C2/m", "lattice_lengths_A": [15.838, 4.023, 11.448], "face": "(110)", "cells_in_the_ending": 1, "outer_planes_before_relaxing": "BiS, Bi at 0.4 Å, S at 0.7 Å, S₂ at 1.3 Å", "on_the_relaxed_bare_face": "each element's outermost atom lies at a depth of 0.0 Å for S and 0.3 Å for Bi", "hse06_gap_eV": 1.23, "r2scan_rvv10_gap_without_spin_orbit_coupling_eV": 1.36, "spin_orbit_coupling_included": true, "bare_ionisation_energy_eV": 5.28, "bare_electron_affinity_eV": 4.05}, "film": {"formula": "CuSe2", "space_group": "Pnnm", "lattice_lengths_A": [5.006, 6.195, 3.737], "face": "(010)", "cells_in_the_ending": 1, "outer_planes_before_relaxing": "Se, Cu at 0.7 Å, Se at 1.4 Å", "on_the_relaxed_bare_face": "each element's outermost atom lies at a depth of 0.0 Å for Se and 0.9 Å for Cu", "note": "The lattice lengths are the unstrained crystal's, and the bare levels the strained film's.", "bare_work_function_eV": 5.22}, "fit": "8 cells of CuSe₂(010) on 2 of BiS₂(110), with [10-2] along [1-12], in 151.3 Å² and 240 atoms; the film is strained by +4.2% and −3.0% in the plane and −0.4% along its normal", "values": {"electron_barrier_eV": 0.84, "hole_barrier_eV": 0.39, "work_of_separation_J_per_m2": 0.35, "shortest_distance_across_A": 3.1, "interface_dipole_eV": 0.33}, "standard_errors": {}, "definitions": {"electron_barrier_eV": "The substrate's conduction edge less the Fermi level.", "hole_barrier_eV": "The Fermi level less the substrate's valence edge.", "work_of_separation_J_per_m2": "The energy to part the interface into two relaxed slabs, with the film still strained.", "shortest_distance_across_A": "The shortest distance between an atom of the substrate and one of the film.", "interface_dipole_eV": "How far joining raises the film's levels against the substrate's, from where a common vacuum level puts them."}, "search": ["the learned potential PET-MAD, with D3's dispersion, relaxed 32 placings, and has a work of separation of 0.39 J/m² for this one", "BiS₂ ends, before relaxing and in one cell of its face, in BiS, Bi at 0.4 Å, S at 0.7 Å, S₂ at 1.3 Å", "CuSe₂ ends, before relaxing and in one cell of its face, in Se, Cu at 0.7 Å, Se at 1.4 Å"], "other_endings": [], "bonding": "shortest distance across 3.10 Å (Se–S, the film's atom first); contacts within 1.17 times their covalent radii and 0.7 Å of both atoms' shortest: Se–Bi 0.7 per nm² at 3.13 Å", "structure": {"cell_A": [[-1.435, 9.256, 0.0], [-16.341, 0.0, 0.0], [0.0, 0.0, 48.0]], "symbols": "Bi S Bi S S S S S S Bi S Bi Bi S Bi S S S S S S Bi S Bi Bi S Bi S S S S S S Bi S Bi Bi S Bi S S S S S S Bi S Bi Bi S Bi S S S S S S Bi S Bi Bi S Bi S S S S S S Bi S Bi Bi S Bi S S S S S S Bi S Bi Bi S Bi S S S S S S Bi S Bi Bi S Bi S S S S S S Bi S Bi Bi S Bi S S S S S S Bi S Bi Bi S Bi S S S S S S Bi S Bi Bi S Bi S S S S S S Bi S Bi Se Cu Se Se Cu Se Se Cu Se Se Cu Se Se Cu Se Se Cu Se Se Cu Se Se Cu Se Se Cu Se Se Cu Se Se Cu Se Se Cu Se Se Cu Se Se Cu Se Se Cu Se Se Cu Se Se Cu Se Se Cu Se Se Cu Se Se Cu Se Se Cu Se Se Cu Se Se Cu Se Se Cu Se Se Cu Se Se Cu Se Se Cu Se Se Cu Se Se Cu Se Se Cu Se Se Cu Se Se Cu Se", "substrate_atoms": 144, "positions_from_the_learned_potential_A": [[-4.85, 8.25, 6.84], [-1.34, 2.93, 6.57], [-8.35, 5.08, 7.1], [-4.58, 1.16, 7.17], [-9.33, 8.55, 7.57], [-4.53, 4.67, 8.09], [-6.33, 3.64, 8.13], [-2.93, 8.96, 8.5], [-6.35, 7.22, 8.65], [-2.66, 2.79, 8.81], [-1.47, 5.24, 9.3], [-6.06, 0.27, 9.4], [-3.97, 7.1, 10.4], [-8.43, 2.04, 10.51], [-7.33, 4.35, 10.75], [-3.58, 0.17, 11.0], [-8.3, 7.68, 11.46], [-3.56, 3.75, 11.68], [-5.35, 2.74, 11.95], [-2.03, 8.15, 12.11], [-5.37, 6.32, 12.63], [-1.56, 2.08, 12.96], [-8.66, 4.47, 13.13], [-6.37, 8.63, 13.33], [-2.98, 6.39, 14.14], [-7.44, 1.3, 14.33], [-6.37, 3.69, 14.51], [-3.99, 8.7, 14.83], [-7.33, 6.87, 15.35], [-2.57, 3.03, 15.51], [-4.36, 2.02, 15.79], [-9.21, 7.43, 15.95], [-4.38, 5.6, 16.46], [-0.57, 1.36, 16.79], [-7.67, 3.74, 16.97], [-5.38, 7.91, 17.16], [-1.99, 5.67, 17.97], [-6.45, 0.58, 18.17], [-5.38, 2.97, 18.34], [-3.0, 7.98, 18.67], [-6.34, 6.15, 19.19], [-1.58, 2.31, 19.35], [-3.37, 1.3, 19.62], [-8.22, 6.71, 19.78], [-3.39, 4.88, 20.3], [-7.75, 0.64, 20.62], [-6.68, 3.02, 20.8], [-4.39, 7.19, 20.99], [-1.0, 4.95, 21.8], [-6.89, 9.12, 22.0], [-4.39, 2.25, 22.17], [-2.01, 7.26, 22.5], [-5.35, 5.43, 23.02], [-0.59, 1.59, 23.18], [-2.4, 0.56, 23.24], [-7.26, 5.97, 23.59], [-2.38, 4.15, 24.1], [-8.2, 9.21, 24.41], [-5.7, 2.28, 24.61], [-3.41, 6.45, 24.78], [-8.08, 4.13, 25.74], [-5.94, 8.32, 25.79], [-3.29, 1.49, 26.19], [-1.06, 6.32, 26.52], [-4.46, 4.67, 26.75], [-7.79, 0.67, 27.05], [-2.9, 8.85, 26.87], [-6.27, 5.1, 27.62], [-1.44, 3.09, 27.9], [-7.18, 8.46, 28.09], [-4.43, 1.33, 28.49], [-2.55, 5.26, 28.49], [-13.02, 8.25, 6.84], [-9.51, 2.93, 6.57], [-16.52, 5.08, 7.1], [-12.75, 1.16, 7.17], [-17.5, 8.55, 7.57], [-12.7, 4.67, 8.09], [-14.5, 3.64, 8.13], [-11.1, 8.96, 8.5], [-14.53, 7.22, 8.65], [-10.83, 2.79, 8.81], [-9.64, 5.24, 9.3], [-14.23, 0.27, 9.4], [-12.14, 7.1, 10.4], [-16.6, 2.04, 10.51], [-15.5, 4.35, 10.75], [-11.75, 0.17, 11.0], [-16.47, 7.68, 11.46], [-11.73, 3.75, 11.68], [-13.52, 2.74, 11.95], [-10.2, 8.15, 12.11], [-13.54, 6.32, 12.63], [-9.73, 2.08, 12.96], [-16.83, 4.47, 13.13], [-14.55, 8.63, 13.33], [-11.15, 6.39, 14.14], [-15.61, 1.3, 14.33], [-14.54, 3.69, 14.51], [-12.16, 8.7, 14.83], [-15.5, 6.87, 15.35], [-10.74, 3.03, 15.51], [-12.53, 2.02, 15.79], [-17.38, 7.43, 15.95], [-12.55, 5.6, 16.46], [-8.74, 1.36, 16.79], [-15.84, 3.74, 16.97], [-13.55, 7.91, 17.16], [-10.16, 5.67, 17.97], [-14.62, 0.58, 18.17], [-13.55, 2.97, 18.34], [-11.17, 7.98, 18.67], [-14.51, 6.15, 19.19], [-9.75, 2.31, 19.35], [-11.54, 1.3, 19.62], [-16.39, 6.71, 19.78], [-11.56, 4.88, 20.3], [-15.92, 0.64, 20.62], [-14.85, 3.02, 20.8], [-12.56, 7.19, 20.99], [-9.17, 4.95, 21.8], [-15.06, 9.12, 22.0], [-12.56, 2.25, 22.17], [-10.18, 7.26, 22.5], [-13.52, 5.43, 23.02], [-8.76, 1.59, 23.18], [-10.58, 0.58, 23.36], [-15.42, 5.89, 23.67], [-10.53, 4.16, 24.11], [-16.4, 9.18, 24.38], [-13.87, 2.25, 24.59], [-11.59, 6.47, 24.76], [-16.25, 4.06, 25.79], [-14.08, 8.32, 25.82], [-11.55, 1.52, 26.28], [-9.21, 6.42, 26.43], [-12.62, 4.57, 26.53], [-16.01, 0.61, 26.98], [-11.04, 8.94, 27.16], [-14.36, 5.03, 27.51], [-9.47, 3.2, 27.87], [-15.45, 8.39, 28.01], [-13.18, 1.54, 28.33], [-10.7, 5.34, 28.3], [-16.81, 8.37, 41.43], [-15.82, 1.46, 40.52], [-1.72, 0.5, 40.17], [-15.01, 1.01, 38.26], [-2.48, 0.88, 37.64], [-0.35, 1.92, 36.91], [-16.68, 8.27, 35.22], [-15.87, 1.46, 34.5], [-1.67, 0.45, 33.81], [-15.09, 1.05, 32.03], [-2.49, 0.98, 31.48], [-0.4, 1.95, 30.6], [-12.36, 6.06, 41.43], [-12.82, 8.41, 40.52], [-15.05, 7.44, 40.17], [-12.0, 7.95, 38.26], [-15.81, 7.83, 37.64], [-13.68, 8.86, 36.91], [-12.22, 5.94, 35.24], [-12.85, 8.39, 34.53], [-15.0, 7.38, 33.86], [-12.06, 7.95, 32.09], [-15.79, 7.91, 31.58], [-13.71, 8.94, 30.72], [-1.97, 4.9, 41.43], [-2.42, 7.25, 40.52], [-4.66, 6.28, 40.17], [-1.61, 6.8, 38.26], [-5.42, 6.67, 37.64], [-3.29, 7.7, 36.91], [-1.82, 4.82, 35.19], [-2.45, 7.28, 34.45], [-4.57, 6.22, 33.82], [-1.7, 6.92, 31.83], [-5.37, 6.68, 31.53], [-3.49, 7.92, 30.63], [-13.87, 2.59, 41.43], [-14.32, 4.94, 40.52], [-16.56, 3.97, 40.17], [-13.51, 4.48, 38.26], [-0.97, 4.36, 37.64], [-15.19, 5.39, 36.91], [-13.72, 2.49, 35.22], [-14.35, 4.93, 34.46], [-16.49, 3.9, 33.84], [-13.62, 4.57, 31.89], [-0.94, 4.28, 31.55], [-15.44, 5.56, 30.72], [-9.42, 0.27, 41.43], [-9.88, 2.62, 40.52], [-12.11, 1.66, 40.17], [-9.06, 2.17, 38.26], [-12.87, 2.04, 37.64], [-10.74, 3.07, 36.91], [-9.27, 0.18, 35.24], [-9.89, 2.62, 34.48], [-12.05, 1.58, 33.87], [-9.16, 2.28, 31.95], [-12.94, 2.04, 31.61], [-11.03, 3.22, 30.82], [-6.41, 7.21, 41.43], [-5.43, 0.31, 40.52], [-9.1, 8.6, 40.17], [-6.05, 9.11, 38.26], [-9.86, 8.98, 37.64], [-6.3, 0.76, 36.91], [-6.24, 7.12, 35.2], [-5.45, 0.32, 34.48], [-9.02, 8.52, 33.9], [-6.16, 9.18, 31.96], [-9.94, 9.07, 31.72], [-6.57, 0.87, 30.8], [-7.92, 3.74, 41.43], [-8.37, 6.09, 40.52], [-10.61, 5.13, 40.17], [-7.56, 5.64, 38.26], [-11.37, 5.51, 37.64], [-9.24, 6.54, 36.91], [-7.76, 3.65, 35.2], [-8.37, 6.08, 34.5], [-10.52, 5.06, 33.9], [-7.56, 5.68, 31.95], [-11.37, 5.55, 31.67], [-9.33, 6.66, 30.73], [-3.47, 1.43, 41.43], [-3.93, 3.78, 40.52], [-6.16, 2.81, 40.17], [-3.11, 3.33, 38.26], [-6.92, 3.2, 37.64], [-4.8, 4.23, 36.91], [-3.32, 1.34, 35.2], [-3.94, 3.8, 34.48], [-6.08, 2.77, 33.82], [-3.15, 3.38, 31.94], [-6.89, 3.26, 31.55], [-4.85, 4.33, 30.57]], "relaxed_positions_A": [[-4.85, 8.25, 6.84], [-1.34, 2.93, 6.57], [-8.35, 5.08, 7.1], [-4.58, 1.16, 7.17], [-9.33, 8.55, 7.57], [-4.53, 4.67, 8.09], [-6.33, 3.64, 8.13], [-2.93, 8.96, 8.5], [-6.35, 7.22, 8.65], [-2.66, 2.79, 8.81], [-1.47, 5.24, 9.3], [-6.06, 0.27, 9.4], [-3.97, 7.1, 10.4], [-8.43, 2.04, 10.51], [-7.33, 4.35, 10.75], [-3.58, 0.17, 11.0], [-8.3, 7.68, 11.46], [-3.56, 3.75, 11.68], [-5.35, 2.74, 11.95], [-2.03, 8.15, 12.11], [-5.37, 6.32, 12.63], [-1.56, 2.08, 12.96], [-8.66, 4.47, 13.13], [-6.37, 8.63, 13.33], [-2.98, 6.39, 14.14], [-7.44, 1.3, 14.33], [-6.37, 3.69, 14.51], [-3.99, 8.7, 14.83], [-7.33, 6.87, 15.35], [-2.57, 3.03, 15.51], [-4.36, 2.02, 15.79], [-9.21, 7.43, 15.95], [-4.38, 5.6, 16.46], [-0.57, 1.36, 16.79], [-7.67, 3.74, 16.97], [-5.38, 7.91, 17.16], [-1.99, 5.67, 17.97], [-6.45, 0.58, 18.17], [-5.38, 2.97, 18.34], [-3.0, 7.98, 18.67], [-6.34, 6.15, 19.19], [-1.58, 2.31, 19.35], [-3.37, 1.3, 19.62], [-8.22, 6.71, 19.78], [-3.39, 4.88, 20.3], [-7.75, 0.64, 20.62], [-6.68, 3.02, 20.8], [-4.39, 7.19, 20.99], [-1.0, 4.95, 21.8], [-6.89, 9.12, 22.0], [-4.39, 2.25, 22.17], [-2.01, 7.26, 22.5], [-5.35, 5.43, 23.02], [-0.59, 1.59, 23.18], [-2.4, 0.56, 23.29], [-7.24, 5.97, 23.62], [-2.35, 4.15, 24.14], [-8.22, 9.22, 24.4], [-5.7, 2.29, 24.62], [-3.4, 6.47, 24.76], [-8.08, 4.14, 25.75], [-5.93, 8.33, 25.76], [-3.29, 1.5, 26.13], [-1.04, 6.35, 26.5], [-4.48, 4.67, 26.73], [-7.78, 0.7, 27.08], [-2.91, 8.85, 26.86], [-6.26, 5.15, 27.65], [-1.43, 3.12, 27.91], [-7.17, 8.47, 28.05], [-4.42, 1.33, 28.48], [-2.54, 5.3, 28.42], [-13.02, 8.25, 6.84], [-9.51, 2.93, 6.57], [-16.52, 5.08, 7.1], [-12.75, 1.16, 7.17], [-17.5, 8.55, 7.57], [-12.7, 4.67, 8.09], [-14.5, 3.64, 8.13], [-11.1, 8.96, 8.5], [-14.53, 7.22, 8.65], [-10.83, 2.79, 8.81], [-9.64, 5.24, 9.3], [-14.23, 0.27, 9.4], [-12.14, 7.1, 10.4], [-16.6, 2.04, 10.51], [-15.5, 4.35, 10.75], [-11.75, 0.17, 11.0], [-16.47, 7.68, 11.46], [-11.73, 3.75, 11.68], [-13.52, 2.74, 11.95], [-10.2, 8.15, 12.11], [-13.54, 6.32, 12.63], [-9.73, 2.08, 12.96], [-16.83, 4.47, 13.13], [-14.55, 8.63, 13.33], [-11.15, 6.39, 14.14], [-15.61, 1.3, 14.33], [-14.54, 3.69, 14.51], [-12.16, 8.7, 14.83], [-15.5, 6.87, 15.35], [-10.74, 3.03, 15.51], [-12.53, 2.02, 15.79], [-17.38, 7.43, 15.95], [-12.55, 5.6, 16.46], [-8.74, 1.36, 16.79], [-15.84, 3.74, 16.97], [-13.55, 7.91, 17.16], [-10.16, 5.67, 17.97], [-14.62, 0.58, 18.17], [-13.55, 2.97, 18.34], [-11.17, 7.98, 18.67], [-14.51, 6.15, 19.19], [-9.75, 2.31, 19.35], [-11.54, 1.3, 19.62], [-16.39, 6.71, 19.78], [-11.56, 4.88, 20.3], [-15.92, 0.64, 20.62], [-14.85, 3.02, 20.8], [-12.56, 7.19, 20.99], [-9.17, 4.95, 21.8], [-15.06, 9.12, 22.0], [-12.56, 2.25, 22.17], [-10.18, 7.26, 22.5], [-13.52, 5.43, 23.02], [-8.76, 1.59, 23.18], [-10.57, 0.58, 23.45], [-15.41, 5.91, 23.69], [-10.52, 4.17, 24.15], [-16.4, 9.2, 24.36], [-13.86, 2.26, 24.61], [-11.58, 6.51, 24.72], [-16.22, 4.08, 25.79], [-14.07, 8.33, 25.83], [-11.52, 1.51, 26.29], [-9.19, 6.46, 26.4], [-12.64, 4.58, 26.51], [-16.04, 0.63, 27.0], [-11.03, 8.95, 27.23], [-14.35, 5.06, 27.54], [-9.49, 3.28, 27.92], [-15.49, 8.41, 27.99], [-13.18, 1.54, 28.38], [-10.75, 5.43, 28.22], [-16.83, 8.38, 41.48], [-15.84, 1.47, 40.57], [-1.74, 0.51, 40.22], [-15.03, 1.02, 38.31], [-2.5, 0.89, 37.69], [-0.37, 1.92, 36.96], [-16.71, 8.26, 35.2], [-15.88, 1.45, 34.54], [-1.66, 0.45, 33.82], [-15.09, 1.02, 32.0], [-2.49, 0.98, 31.45], [-0.4, 1.97, 30.59], [-12.38, 6.06, 41.48], [-12.83, 8.41, 40.57], [-15.07, 7.45, 40.22], [-12.02, 7.96, 38.31], [-15.83, 7.83, 37.69], [-13.7, 8.87, 36.96], [-12.24, 5.94, 35.24], [-12.87, 8.4, 34.57], [-15.0, 7.37, 33.87], [-12.05, 7.92, 32.13], [-15.76, 7.9, 31.54], [-13.67, 8.92, 30.69], [-1.99, 4.91, 41.48], [-2.44, 7.26, 40.57], [-4.68, 6.29, 40.22], [-1.63, 6.81, 38.31], [-5.44, 6.68, 37.69], [-3.31, 7.71, 36.96], [-1.85, 4.83, 35.17], [-2.49, 7.27, 34.57], [-4.56, 6.23, 33.83], [-1.64, 6.87, 31.71], [-5.38, 6.7, 31.53], [-3.49, 7.9, 30.59], [-13.89, 2.59, 41.48], [-14.34, 4.94, 40.57], [-16.58, 3.98, 40.22], [-13.52, 4.49, 38.31], [-0.99, 4.36, 37.69], [-15.21, 5.39, 36.96], [-13.75, 2.48, 35.21], [-14.37, 4.92, 34.55], [-16.49, 3.91, 33.84], [-13.58, 4.51, 31.84], [-0.95, 4.34, 31.53], [-15.38, 5.54, 30.7], [-9.44, 0.28, 41.48], [-9.89, 2.63, 40.57], [-12.13, 1.66, 40.22], [-9.08, 2.18, 38.31], [-12.89, 2.05, 37.69], [-10.76, 3.08, 36.96], [-9.29, 0.17, 35.25], [-9.91, 2.59, 34.56], [-12.05, 1.59, 33.87], [-9.12, 2.22, 31.91], [-12.93, 2.03, 31.55], [-10.98, 3.2, 30.83], [-6.43, 7.22, 41.48], [-5.45, 0.31, 40.57], [-9.12, 8.61, 40.22], [-6.07, 9.12, 38.31], [-9.88, 8.99, 37.69], [-6.32, 0.77, 36.96], [-6.26, 7.12, 35.19], [-5.45, 0.31, 34.53], [-9.01, 8.52, 33.93], [-6.12, 9.16, 31.92], [-9.93, 9.01, 31.7], [-6.56, 0.85, 30.79], [-7.94, 3.75, 41.48], [-8.39, 6.1, 40.57], [-10.63, 5.14, 40.22], [-7.58, 5.65, 38.31], [-11.38, 5.52, 37.69], [-9.26, 6.55, 36.96], [-7.78, 3.65, 35.19], [-8.38, 6.07, 34.56], [-10.52, 5.05, 33.92], [-7.54, 5.66, 31.89], [-11.37, 5.54, 31.68], [-9.36, 6.66, 30.73], [-3.49, 1.44, 41.48], [-3.95, 3.79, 40.57], [-6.18, 2.82, 40.22], [-3.13, 3.33, 38.31], [-6.94, 3.21, 37.69], [-4.81, 4.24, 36.96], [-3.34, 1.34, 35.19], [-3.96, 3.77, 34.54], [-6.07, 2.77, 33.84], [-3.13, 3.36, 31.89], [-6.9, 3.24, 31.54], [-4.89, 4.32, 30.6]], "largest_force_eV_per_A": 0.032}, "notes_on_the_results": {"warnings": ["The comparison with measurements had no search of the whole zone, and took every spin–orbit shift from r²SCAN, so it doesn't test how the edges of BiS₂ are found here."]}, "run_times": ["structure search with the learned potential PET-MAD and D3 (240 atoms): 664 s on 16 vCPUs (AMD EPYC).", "r²SCAN+rVV10 potentials and edges of a bulk crystal in our DFT code (12 atoms): 11 s on 16 vCPUs (Intel Xeon).", "HSE06 band edges of a bulk crystal in our DFT code (12 atoms): 14 s on 16 vCPUs (AMD EPYC).", "r²SCAN+rVV10 relaxation of a slab in our DFT code, 3 runs (96 to 240 atoms): 181 to 1,609 s each on 16 vCPUs (Intel Xeon).", "r²SCAN+rVV10 single point of a slab in our DFT code (240 atoms): 367 s on 60 vCPUs (AMD EPYC).", "r²SCAN+rVV10 single point of a slab in our DFT code, 2 runs (96 to 144 atoms): 205 to 225 s each on 16 vCPUs (Intel Xeon).", "HSE06 band edges of BiS₂, at listed points and over the zone, in our DFT code (12 atoms): 21 s on 16 vCPUs (AMD EPYC).", "HSE06 band edges of BiS₂ over the zone, without and with spin–orbit coupling, each started from r²SCAN, in our DFT code (12 atoms): 259 s on 16 vCPUs (Intel Xeon)."]}